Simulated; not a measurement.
{"formula": "Zr5Ge3P", "space_group": "P6_3/mcm", "property": "orbital make-up of the electronic states", "method": {"name": "r²SCAN, with Löwdin's projections of the states", "program": "our DFT code", "known_error": "In our tests on 61 crystals, our DFT code and VASP agreed within 0.05 eV on a centre and 1 point on a share nine times in ten, but another choice of orbitals often changes a share by 10 to 60% of itself, and typically moves a centre by 0.1 eV, or by 0.3 for an early metal's d and 0.7 for a metal's p."}, "notes": ["Our DFT code projects the states on free atoms' orbitals, made orthogonal by Löwdin's method, and our own script averages over energy, so counts and shares are approximate.", "A shell's centre is the mean energy of the middle 80% of its filled states, over all its element's atoms, and its marks are the means around their 10% and 90% points. Its count includes its share of the bonds, so a formally empty shell has one too.", "Energies are from the Fermi level, and states are counted down to −17 eV. A shell may have gaps between its marks, so its centre is a mean and needn't be a level. Weight in a distant band can pull a mark far out, and the centre too.", "Densities of states are of both spins, and are converged to about 5%, except beside narrow peaks and in dips. Those at the Fermi level are averaged over about 0.1 eV, so beside a steep edge they take in its tail.", "The rest of the states lies in shells that aren't named, such as most elements' outer s, or in no orbital, as between the atoms. Most metals' empty p shells aren't projected on, so their neighbours' counts and shares take in part of that weight."], "values": {"filled_shells": {"Zr 4d": {"electrons_per_atom": 3.1, "centre_eV": -2.15, "lower_mark_eV": -6.4, "upper_mark_eV": -0.4}, "Ge 4s": {"electrons_per_atom": 1.4, "centre_eV": -8.81, "lower_mark_eV": -9.6, "upper_mark_eV": -6.4}, "Ge 4p": {"electrons_per_atom": 3.0, "centre_eV": -2.68, "lower_mark_eV": -4.6, "upper_mark_eV": -1.2}, "P 3p": {"electrons_per_atom": 3.6, "centre_eV": -4.1, "lower_mark_eV": -6.0, "upper_mark_eV": -1.6}}, "states_at_the_fermi_level_per_eV_per_atom": 0.38, "mean_states_per_eV_per_atom_in_ranges_from_the_fermi_level": {"−1.5 to 0 eV": 0.64, "−0.3 to 0 eV": 0.48, "0 to 0.3 eV": 0.33, "0 to 1.5 eV": 0.43}, "shares_at_the_fermi_level_percent": {"Zr 4d": 82, "Ge 4p": 8, "P 3p": 5, "the rest": 4}, "states_at_the_fermi_level_per_eV_per_atom_of_its_element": {"Zr 4d": 0.56, "Ge 4s": 0.005, "Ge 4p": 0.086, "P 3p": 0.19}}, "structure": {"cell": {"a": 8.219, "c": 5.777}, "sites": [["Zr", "4d", "1/3", "2/3", 0], ["Zr", "6g", 0.2603, 0, 0.25], ["Ge", "6g", 0.6028, 0, 0.25], ["P", "2b", 0, 0, 0]], "relaxed_in": "r²SCAN", "starting_structure": "a guess, made by putting other elements into another crystal's structure, and relaxing or resizing it with learned potentials"}, "ground_state": {"method": "r²SCAN", "program": "our DFT code", "energy_above_hull_meV_per_atom": 0, "magnetic_order": "none"}, "notes_on_the_results": {"notes": ["Within 1.5 eV of the Fermi level the density of states, per eV and atom and averaged over about 0.1 eV, is highest (0.82) at −1.30 eV. Within 1.5 eV of the Fermi level it is lowest (0.30) at +0.45 eV."]}, "run_times": {"this_property": ["Our DFT code, r²SCAN single point with density of states (18 atoms, 150 k-points, 972-point k-mesh for the density of states): 27 s on 16 vCPUs (AMD EPYC)."]}}